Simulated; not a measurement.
{"formula": "K5AuPoO2", "space_group": "P4/mmm", "property": "band gap", "method": {"name": "HSE06, without phonons or spin–orbit coupling, but for the values that name the coupling", "program": "dft", "known_error": "We have no test against measurement on compounds of Po or At, and in our tests on 56 of Tl, Pb or Bi, HSE06 without spin–orbit coupling missed the measured gap by 0.5 eV on average, and was usually too wide."}, "notes": ["The change that spin–orbit coupling makes to the gap is from HSE06 made self-consistent with it.", "In our tests on 16 gaps under 4 eV, HSE06 with the coupling was 0.2 eV narrower than measured on average, and it can be 1 eV narrower in an ionic crystal.", "The remaining notes are on the crystal's structure and ground state.", "Nearly all the compounds of Po from which the hull is built are copies of like elements' compounds, so a missing competing phase is likelier than usual."], "structure": {"cell": {"a": 5.38, "c": 9.227}, "sites": [["K", "1a", 0, 0, 0], ["K", "4i", 0, 0.5, 0.265], ["Au", "1b", 0, 0, 0.5], ["Po", "1c", 0.5, 0.5, 0], ["O", "2g", 0, 0, 0.2833]], "relaxed_in": "r²SCAN+rVV10", "starting_structure": "a guess, made by putting other elements into another crystal's structure, with its cell estimated from like compounds, by learned potentials and a fit to DFT's volumes"}, "values": {"band_gap_eV": 2.28, "gap_type": "indirect", "valence_top_at": "Z", "conduction_bottom_at": "X", "least_direct_gap_eV": 2.54, "least_direct_gap_at": "X", "band_gap_with_spin_orbit_eV": 1.74, "least_direct_gap_with_spin_orbit_eV": 2.1}, "ground_state": {"method": "r²SCAN+rVV10", "program": "dft", "energy_above_hull_meV_per_atom": 0, "band_gap_eV": 1.32, "band_gap_with_spin_orbit_eV": 1.08, "magnetic_order": "none"}, "run_times": {"this_property": ["HSE06 single point with band energies, 2 runs (9 atoms): 10 s (18 k-points, bands at 1 k-point) and 15 s (75 k-points, bands at 5 k-points) on 16 vCPUs.", "HSE06+SOC single point with band energies (9 atoms, 18 k-points, bands at 1 k-point): 94 s on 16 vCPUs (AMD EPYC).", "Together these used 32 vCPU-minutes."]}}